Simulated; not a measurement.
{"formula": "Ti4VGa3", "space_group": "I4/mcm", "property": "magnetic ground state among collinear orders", "method": {"name": "r²SCAN", "program": "dft", "known_error": "On metals of V to Ni other than oxides and halides in our tests, it told rightly whether a magnet has a net moment or is an antiferromagnet in 82 of 96, made strong magnets' net moments 14% too large on average, and gave moments to 13 of 22 that have no magnetic order. Its competing phases and elements may have used any of our builds. Put on one zero, their energies agreed within 0.13 meV per atom in nine of ten, but about one magnetic run in fifty ended in another state."}, "notes": ["The moments are spins alone, and a site's is that within a sphere whose radius is about 0.4 of its atom's shortest bond.", "The polarisation is averaged over about 0.1 eV.", "Moments that are too large can reverse the polarisation's sign, as they do in iron.", "In our tests r²SCAN made most magnetic metals' net moments too large, a few by over half. A weak moment can be several times too large, and even a large one may not be real."], "caution": "Some of these results are doubtful; see the notes after them.", "values": {"magnetic_order": "ferrimagnetic", "kind_of_order_is_decided_in_this_method": true, "net_moment_μB_per_formula_unit": 2.38, "magnetisation_T": 0.22, "site_moments_μB": {"Ti": 0.52, "V": [1.05, -1.48]}, "spin_polarisation_at_fermi_level_percent": 4, "list_of_orders": [{"order": "the ground state's order (spins opposed in all of the V–V pairs at 2.50 Å, none of the Ti–Ti pairs at 2.76 Å, none at 2.97 Å, half of the Ti–V pairs at 3.12 Å and none of the Ti–Ti pairs at 3.25 Å)", "energy_meV_per_magnetic_atom": -30}, {"order": "spins opposed in none of the V–V pairs at 2.50 Å, none of the Ti–Ti pairs at 2.76 Å, none at 2.97 Å, all of the Ti–V pairs at 3.12 Å and all of the Ti–Ti pairs at 3.25 Å (0.7 μB on Ti and 0.8 μB on V)", "energy_meV_per_magnetic_atom": -22}, {"order": "Ti opposed to V (spins opposed in none of the V–V pairs at 2.50 Å, none of the Ti–Ti pairs at 2.76 Å, none at 2.97 Å, all of the Ti–V pairs at 3.12 Å and none of the Ti–Ti pairs at 3.25 Å) (0.7 μB on V)", "energy_meV_per_magnetic_atom": 0}]}, "structure": {"cell": {"a": 10.052, "c": 5.006}, "sites": [["Ti", "16k", 0.0801, 0.2256, 0], ["V", "4b", 0, 0.5, 0.25], ["Ga", "4a", 0, 0, 0.25], ["Ga", "8h", 0.1602, 0.6602, 0]], "relaxed_in": "r²SCAN", "starting_structure": "a guess, made by putting other elements into another crystal's structure, and relaxing or resizing it with learned potentials"}, "ground_state": {"method": "r²SCAN", "program": "dft", "energy_above_hull_meV_per_atom": 0}, "notes_on_the_results": {"notes": ["By their coarse meshes of k-points, the list's energies can be several meV off.", "Spins are opposed in all of the V–V pairs at 2.50 Å.", "This is the lowest state found from 75 collinear starts. The list's distances and energies, per V, are from rougher runs with fewer k-points, on the structure relaxed from parallel spins. With the two compared states relaxed and with the full k-points, this state lies 41 meV per V below the state that parallel spins led to. Some spins of a parallel start turned over by themselves, so there is no relaxed parallel state to compare with. The list leaves out further states, from +32 up.", "In its magnetic order, a distortion shifts atoms by up to 0.03 Å, which is averaged out in the structure that is given."]}}